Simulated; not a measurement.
{"series": "Adsorption of W(CO)6 on wurtzite ZnO(10-10)", "what_changes": "how the surface is ended", "about": "These values are gathered from the members' own records, and the series may have further members that aren't given here. A pair of members is compared in the methods that have both. The methods disagree on it if two put it in opposite orders, each by more than any stated margin, and it's otherwise too close to tell if one is within that margin. Signs are counted likewise. A percentage is null where the mean size is within the margin. Agreement between methods doesn't show that they're right.", "quantities": [{"quantity": "adsorption energy, in eV", "methods_and_checks": ["Plane-wave PAW DFT, with one adsorbate in a periodic slab's cell. A learned potential proposed the poses, r²SCAN+rVV10 relaxed the best, and the other functionals took its lowest structure, which they relaxed again on metals and left as it was elsewhere, so another form may be lower in them. Each value is for the lowest structure found in which the adsorbate stays whole, counted from the clean slab and the free adsorbate, and is negative for binding. A member that reacted in every start, or in effect in its lowest structure, is missing. Reactions weren't searched for and no barrier was calculated, so a member with no remark on a lower product may be only metastable too. Members can also differ in their cell, as each one's coverage shows, and unlike surfaces in their slab's thickness and in how fully they're ended."], "members": [{"member": "bare wurtzite ZnO(10-10)", "note": "0.7 per nm²; C bonded to the surface's O at 1.37 Å; its class is unchecked against measurements", "r²SCAN+rVV10": -1.55, "rev-vdW-DF2": -1.1, "RPBE-D3": -0.92, "HSE06-D3": -1.56, "ωB97M-V": -1.52}, {"member": "fluorinated wurtzite ZnO(10-10), with 11.9 F per nm²", "note": "0.7 per nm²; no bond to the surface; counted from a metastable form of the clean slab; its class is unchecked against measurements", "r²SCAN+rVV10": -0.76, "rev-vdW-DF2": -0.45, "RPBE-D3": -0.54, "HSE06-D3": -0.71, "ωB97M-V": -0.75}, {"member": "hydroxylated wurtzite ZnO(10-10), with 3.0 terminal OH, 3.0 bridging OH and 3.0 H₂O per nm²", "note": "0.7 per nm²; no bond to the surface; its class is unchecked against measurements", "r²SCAN+rVV10": -0.58, "rev-vdW-DF2": -0.39, "RPBE-D3": -0.5, "HSE06-D3": -0.6, "ωB97M-V": -0.58}], "agreement": {"margin": 0.05, "all methods": {"on_each_member's_sign": {"agree": 3, "disagree": 0}, "on_each_pair's_order": {"agree": 2, "disagree": 0, "too_close_to_tell": 1}}, "rev-vdW-DF2 against r²SCAN+rVV10": {"on_each_member's_sign": {"agree": 3, "disagree": 0}, "on_each_pair's_order": {"agree": 3, "disagree": 0}, "mean_difference": 0.317, "mean_absolute_difference_as_percent_of_the_mean_size": 32.9, "mean_absolute_difference_in_changes_between_members_as_percent_of_their_mean_size": 26.8}, "RPBE-D3 against r²SCAN+rVV10": {"on_each_member's_sign": {"agree": 3, "disagree": 0}, "on_each_pair's_order": {"agree": 2, "disagree": 0, "too_close_to_tell": 1}, "mean_difference": 0.31, "mean_absolute_difference_as_percent_of_the_mean_size": 32.2, "mean_absolute_difference_in_changes_between_members_as_percent_of_their_mean_size": 56.7}, "HSE06-D3 against r²SCAN+rVV10": {"on_each_member's_sign": {"agree": 3, "disagree": 0}, "on_each_pair's_order": {"agree": 3, "disagree": 0}, "mean_difference": 0.00667, "mean_absolute_difference_as_percent_of_the_mean_size": 2.8, "mean_absolute_difference_in_changes_between_members_as_percent_of_their_mean_size": 7.2}, "ωB97M-V against r²SCAN+rVV10": {"on_each_member's_sign": {"agree": 3, "disagree": 0}, "on_each_pair's_order": {"agree": 3, "disagree": 0}, "mean_difference": 0.0133, "mean_absolute_difference_as_percent_of_the_mean_size": 1.4, "mean_absolute_difference_in_changes_between_members_as_percent_of_their_mean_size": 3.1}}}]}